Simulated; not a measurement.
{"formula": "BaY2Si2S8", "space_group": "Cc", "property": "band gap", "method": {"name": "HSE06, without phonons or spin–orbit coupling, but for the values that name the coupling", "program": "dft", "known_error": "In our tests on 150 semiconductors to which it gave 1 to 4 eV, HSE06 missed the measured gap by 0.3 eV on average, and was up to about 1 eV too narrow in ionic ones."}, "notes": ["Coordinates of k are in the reciprocal axes of the conventional cell."], "values": {"band_gap_eV": 3.84, "gap_type": "direct", "valence_top_at": "zone-boundary point k = (0.5, 0.5, 0)", "conduction_bottom_at": "zone-boundary point k = (0.5, 0.5, 0)", "least_direct_gap_eV": 3.84, "band_gap_with_spin_orbit_eV": 3.83}, "structure": {"cell": {"a": 15.28, "b": 9.248, "c": 10.236, "beta": 120.89}, "sites": [["Ba", "4a", 0, 0.0611, 0], ["Y", "4a", 0.1656, 0.4027, 0.4944], ["Y", "4a", 0.321, 0.0757, 0.0079], ["Si", "4a", 0.24, 0.2702, 0.2274], ["Si", "4a", 0.4, 0.2215, 0.7646], ["S", "4a", 0.1629, 0.2649, 0.9842], ["S", "4a", 0.1791, 0.1464, 0.342], ["S", "4a", 0.2259, 0.4844, 0.2871], ["S", "4a", 0.2505, 0.1486, 0.6996], ["S", "4a", 0.3812, 0.4279, 0.6666], ["S", "4a", 0.3836, 0.1833, 0.2945], ["S", "4a", 0.483, 0.0939, 0.6949], ["S", "4a", 0.4879, 0.2147, 0.0075]], "relaxed_in": "r²SCAN", "starting_structure": "a guess, made by putting other elements into another crystal's structure, and relaxing or resizing it with learned potentials"}, "ground_state": {"method": "r²SCAN", "program": "dft", "energy_above_hull_meV_per_atom": 10, "band_gap_eV": 3.2, "magnetic_order": "none"}, "notes_on_the_results": {"notes": ["The gap with spin–orbit coupling is HSE06's, less the 0.01 eV that the coupling takes from the gap in r²SCAN on this structure."]}, "run_times": {"this_property": ["HSE06 single point with band energies (26 atoms, 12 k-points, bands at 4 k-points): 67 s on 16 vCPUs (AMD EPYC).", "r²SCAN+SOC single point with band energies (26 atoms, 16 k-points, with a search for the band edges over many further k-points): 2.6 min on 16 vCPUs (AMD EPYC).", "Together these used 59 vCPU-minutes.", "Of these, the runs added for a study of the band edges with spin–orbit coupling (methods run: r²SCAN+SOC) used 41 vCPU-minutes.", "A calculation may also rest on runs that weren't added for it."]}}